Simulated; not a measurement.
{"formula": "Fr4PdSi2O7", "space_group": "P-1", "property": "effective masses", "method": {"name": "r²SCAN without spin–orbit coupling or phonons, as the bare bands' conductivity masses, averaged over each edge's carriers at 300 K", "program": "The DFT code and BoltzTraP2 26.3.1"}, "notes": ["A carrier's mass is the harmonic mean over directions.", "The distance to the next band is the least at one k-point, among the states within 0.1 eV of the edge.", "Spin–orbit coupling on its heavy atoms can change the masses markedly.", "Values are capped at 50 mₑ. A heavier mass is only rough, and the interpolation's noise can make it far too light.", "Coordinates of k are in the reciprocal axes of the conventional cell.", "The remaining notes are on the crystal's structure and ground state.", "Nearly all the compounds of Fr from which the hull is built are copies of like elements' compounds, so a missing competing phase is likelier than usual.", "In our tests on compounds of Rh, Ir, Pd, Pt or Au with oxygen or a halogen, the gap in r²SCAN was typically 30 to 50% narrower than HSE06's, which may itself be too wide."], "caution": "Some of these results are doubtful; see the notes after them.", "structure": {"cell": {"a": 6.625, "b": 7.71, "c": 7.723, "alpha": 115.12, "beta": 100.41, "gamma": 109.77}, "sites": [["Fr", "2i", 0.1637, 0.3956, 0.7781], ["Fr", "2i", 0.4424, 0.9618, 0.7278], ["Pd", "1a", 0, 0, 0], ["Si", "2i", 0.2942, 0.4182, 0.2835], ["O", "1h", 0.5, 0.5, 0.5], ["O", "2i", 0.0394, 0.2607, 0.2651], ["O", "2i", 0.3122, 0.6237, 0.271], ["O", "2i", 0.3236, 0.2403, 0.0864]], "relaxed_in": "r²SCAN", "starting_structure": "a guess, made by putting other elements into another crystal's structure, with its cell estimated from like compounds, by learned potentials and a fit to DFT's volumes"}, "values": {"electron_mass_mₑ": 4.0, "electron_masses_by_direction_mₑ": {"at 20° from [011]": 1.9, "at 9° from a": 5.1, "at 5° from [01−1]": "over 50"}, "electron_density_of_states_mass_mₑ": 4.8, "effective_density_of_conduction_states_at_300_K_per_cm3": 2.7e+20, "conduction_bottom_at": "zone-boundary point k = (0, 0.5, −0.5)", "distance_to_the_next_conduction_band_eV": 0.62, "hole_mass_mₑ": 10, "hole_masses_by_direction_mₑ": {"along [111]": 3.5, "at 8° from [11−1]": "over 50", "at 17° from [1−10]": "over 50"}, "hole_density_of_states_mass_mₑ": 15, "effective_density_of_valence_states_at_300_K_per_cm3": 1.5e+21, "valence_top_at": "zone-boundary point k = (0, 0.5, 0)", "distance_to_the_next_valence_band_eV": 0.12}, "ground_state": {"method": "r²SCAN", "program": "dft", "energy_above_hull_meV_per_atom": 0, "magnetic_order": "none"}, "notes_on_the_results": {"notes": ["Electrons, whose edge lies at the zone-boundary point k = (0, 0.5, −0.5): 1.85 mₑ at 20° from [011], 5.11 at 9° from a and 62 at 5° from [01−1], with a harmonic mean of 3.99. Their density-of-states mass, with all bands and valleys, is 4.82 mₑ. At the edge's own wavevector, the next band lies 1.39 eV higher. Among the states within 0.1 eV of the edge, that vertical distance falls to about 0.62 eV.", "Holes, whose edge lies at the zone-boundary point k = (0, 0.5, 0): 3.50 mₑ along [111], 270 at 8° from [11−1] and 690 at 17° from [1−10], with a harmonic mean of 10.3. Their density-of-states mass, with all bands and valleys, is 15.3 mₑ. At the edge's own wavevector, the next band lies 0.15 eV lower. Among the states within 0.1 eV of the edge, that vertical distance falls to about 0.12 eV.", "HSE06 puts the valence top at zone-boundary point k = (0, 0, 0.5), so the holes' masses may differ from these."], "on_the_method": {"known_error": "We have no test on bands as narrow as its electrons' and holes', whose masses depend strongly on the functional, and whose real carriers often hop as small polarons."}}, "run_times": {"this_property": ["r²SCAN single point with band energies, 4 runs (14 atoms, 36 k-points): from 23 s (bands at 101 k-points) to 47 s (bands at 320 k-points) on 16 vCPUs (Intel Xeon), summing to 2.6 min.", "r²SCAN single point with band energies (14 atoms, 36 k-points, bands at 1 k-point): 43 s on 4 vCPUs (Intel Xeon).", "BoltzTraP2, band interpolation and Boltzmann transport (14 atoms, 3 bands, 364 irreducible k-points): 3 s on 4 vCPUs (Intel Xeon).", "Together these used 45 vCPU-minutes."]}}